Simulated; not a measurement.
{"solid": "Ti7O13", "about": "A crystal that was tested as a rival to conductors in their atomic layer deposition. It may be unstable, or no solid at these temperatures. It was relaxed from a database's structure, with no shaking. No other forms were searched, so this needn't be the lowest or the usual one.", "method": "Plane-wave PAW DFT, with no Hubbard U or spin–orbit coupling. rev-vdW-DF2 made the structures, and the other functionals are single points on those. Each energy had a search for lower electronic states, and is extrapolated to no smearing. optB88-vdW is close kin to rev-vdW-DF2, so their agreement shows little, and RPBE has no dispersion, which leaves layered and molecular crystals strained or unbound. Every functional's thermal terms come from rev-vdW-DF2's harmonic phonons (by phonopy), at a fixed volume, with no electronic, magnetic or configurational entropy. Melting, sublimation and other changes of phase are ignored.", "lab_check": "This sort of solid hasn't been checked against measurements here.", "formation_in_eV_an_atom": {"from": "solid Ti and O₂ as an ideal gas at 1 bar", "static_energy": {"rev-vdW-DF2": -3.184, "r²SCAN+rVV10": -3.356, "optB88-vdW": -3.282, "RPBE": -2.805}, "agreement_on_that": "The methods agree on the sign, and range over 0.55 eV an atom, or 17% of their mean.", "enthalpy_at_298_K": {"rev-vdW-DF2": -3.176, "r²SCAN+rVV10": -3.348, "optB88-vdW": -3.274, "RPBE": -2.797}, "free_energy_at_200_°C": {"rev-vdW-DF2": -2.886, "r²SCAN+rVV10": -3.058, "optB88-vdW": -2.984, "RPBE": -2.507}, "free_energy_at_300_°C": {"rev-vdW-DF2": -2.826, "r²SCAN+rVV10": -2.998, "optB88-vdW": -2.924, "RPBE": -2.447}, "free_energy_at_400_°C": {"rev-vdW-DF2": -2.767, "r²SCAN+rVV10": -2.939, "optB88-vdW": -2.865, "RPBE": -2.388}}, "in_rev-vdW-DF2": {"space_group": "P-1 (2)", "volume_in_Å³_an_atom": 10.56, "shortest_distances_in_Å": {"O–O": 2.581, "O–Ti": 1.839, "Ti–Ti": 2.824}, "structure": {"cell": {"a_Å": 5.539, "b_Å": 7.144, "c_Å": 11.321, "alpha": 83.969, "beta": 89.52, "gamma": 71.541}, "fractional_positions": "Ti 0.2063 0.2881 0.5516; Ti 0.7847 0.0162 0.7074; Ti 0.3933 0.7605 0.8559; Ti 0.7950 0.2091 0.4447; Ti 0.2050 0.7909 0.5553; Ti 0.2149 0.4860 0.2949; Ti 0.7937 0.7119 0.4484; Ti 0.2153 0.9838 0.2926; Ti 0.0000 0.0000 0.0000; Ti 0.6114 0.7352 0.1491; Ti 0.7851 0.5140 0.7051; Ti 0.0000 0.5000 0.0000; Ti 0.3886 0.2648 0.8509; Ti 0.6067 0.2395 0.1441; O 0.6849 0.2860 0.7505; O 0.5772 0.3140 0.3156; O 0.9416 0.9321 0.4069; O 0.1520 0.3693 0.7067; O 0.4228 0.6860 0.6844; O 0.4994 0.0048 0.2045; O 0.3607 0.8340 0.0137; O 0.8480 0.6307 0.2933; O 0.7141 0.4726 0.0978; O 0.7593 0.5970 0.8592; O 0.6393 0.1660 0.9863; O 0.4463 0.8460 0.4444; O 0.8864 0.7679 0.0521; O 0.2407 0.4030 0.1408; O 0.2859 0.5274 0.9022; O 0.5537 0.1540 0.5556; O 0.8010 0.4477 0.5279; O 0.0584 0.0679 0.5931; O 0.9670 0.0776 0.1659; O 0.1283 0.2358 0.3764; O 0.1990 0.5523 0.4721; O 0.1136 0.2321 0.9479; O 0.8717 0.7642 0.6236; O 0.0330 0.9224 0.8341; O 0.3151 0.7140 0.2495; O 0.5006 0.9952 0.7955"}, "phonons": {"atoms_in_the_supercell": 120, "highest_in_cm⁻¹_with_no_LO–TO_splitting": 666, "zero_point_energy_in_eV_an_atom": 0.065, "entropy_at_298_K_in_J/K_a_mole_of_formula_units": 357.9}}, "moments_in_μB": {"rev-vdW-DF2": {"largest_on_an_atom": 0.26, "net_a_formula_unit": 0.96}, "r²SCAN+rVV10": {"largest_on_an_atom": 0.34, "net_a_formula_unit": 2.0}, "optB88-vdW": {"largest_on_an_atom": 0.27, "net_a_formula_unit": 1.02}, "RPBE": {"largest_on_an_atom": 0.3, "net_a_formula_unit": 1.15}}, "doubts": ["Only collinear magnetic orders that fit this cell were searched. Without a U these functionals describe such a salt's open d shells poorly.", "Some of these results are doubtful; see the notes after them."], "notes_on_the_results": {"doubts": ["0.2% of its modes are imaginary, down to 88i cm⁻¹, so either this structure would distort or the supercell or its k-mesh is too small. They count as 50 cm⁻¹, which makes its entropy doubtful.", "In optB88-vdW the search couldn't confirm that its electronic state is the lowest.", "In RPBE the search couldn't confirm that its electronic state is the lowest."]}, "run_times": ["rev-vdW-DF2 relaxation of a crystal (40 atoms): 14 s on 16 vCPUs (AMD EPYC).", "rev-vdW-DF2 single point, with a search for lower electronic states (40 atoms): 80 s on 16 vCPUs (AMD EPYC).", "r²SCAN+rVV10 single point, with a search for lower electronic states (40 atoms): 125 s on 16 vCPUs (AMD EPYC).", "optB88-vdW single point, with a search for lower electronic states (40 atoms): 67 s on 16 vCPUs (AMD EPYC).", "RPBE single point, with a search for lower electronic states (40 atoms): 62 s on 16 vCPUs (AMD EPYC).", "rev-vdW-DF2 forces for phonopy's finite displacements, in the DFT code (120 atoms): 3,496 s on 16 vCPUs (AMD EPYC)."]}